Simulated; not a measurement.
{"reaction": "Mo(CH2CHCH2)4 + BH3 → MoH(CH2CHCH2)3 + BH2CH2CHCH2", "what": "Exchange of ligands in the gas: CH2CHCH2 on Mo changes places with H on the B of BH3.", "abbreviations": {"CH2CHCH2": "allyl"}, "about": "One reaction of two uncharged molecules in the gas. The first is a precursor for atomic layer or chemical vapour deposition, a fragment of one or the product of its earlier exchanges, and the other a co-reactant, etchant, by-product or radical that it may meet. Such reactions run where doses overlap, and are only analogues of those on a surface. The reaction was listed by rule, so the same pair may react faster in another way, and its molecules may never have been made. Each is taken as a monomer, though some, such as BH3 and many of Al's, dimerise. Formulas show which atoms are joined, and no multiple bonds.", "method": {"program": "PySCF 2.15.1, in Gaussian basis sets with density fitting. Elements beyond Kr have scalar-relativistic core potentials, and lighter ones no relativity.", "search": "The learned potential OrbMol-v2 searched each molecule's shapes, conformers and spins. It sought the path from random guesses with the bonds half made, and by drawing the free molecules together, and followed each saddle down on both sides. Isomers of one complex are taken to interconvert freely.", "structures": "The lowest few forms of each molecule and the lowest path's saddles were relaxed in ωB97X-D3(BJ), in def2-TZVP with def2-SVP on C and H. So were that path's intermediates, and the reactants' complex and the deepest one where the potential binds them by over 34 kJ/mol, in one whole spin. That functional also gave the harmonic vibrations (by finite differences), the dipoles, the Mayer bond orders and the Hirshfeld charges, whose free atoms are spherical, spin-restricted Hartree–Fock ones.", "energies": "Single points on those structures in def2-TZVPD, with no counterpoise correction. ωB97M-V is the main method, and each molecule has the spin that is lowest in it. Open shells are unrestricted, and so is a singlet saddle, pair's complex or molecule with a partly filled d shell, where ωB97X-D3(BJ) finds that lower. Those states were tested for stability only in that functional, from which the others start. The d⁰ molecules of Cr, Ru and Os were tested too, unless a doubt says otherwise, but are taken as open shells only where all four functionals prefer that by 8 kJ/mol or more, since exact exchange favours it. Other singlet molecules are restricted and untested. r²SCAN has no exact exchange, and usually puts barriers too low. Spin–orbit coupling is left out, but for the levels of free O, OH and halogen atoms, which are from separate first-order PBE0 runs in our DFT code.", "thermal_terms": "Ideal gases at 1 bar, of rigid rotors with unscaled harmonic vibrations, each in one conformer. The entropy of modes under about 100 cm⁻¹ is damped by Grimme's formula. All the methods share these terms.", "rates": "Transition-state theory from the free reactants over each saddle, with Eckart's tunnelling. That is in series with their meeting, as hard spheres 5 Å across, and with the products' parting, by detailed balance with such a meeting (or for a single product, with its falling apart at kT/h). They're forward rates, in the limit of high pressure, with any complex in a steady state. An error of 10 kJ/mol changes one eightfold at 300 °C. The shared entropies' error can be tenfold too, and isn't in the spread."}, "known_errors": ["Against measurements on small molecules, ωB97M-V missed three of our five marks. Its reaction enthalpies are off by 7 kJ/mol on average (8%) in 27 cases with no transition metal, which passed, and by 20 (24%) in 14 with one, which missed. Its 16 rates of abstraction are off threefold on average, which passed. Its 12 other rates are off twentyfold, and their changes between like cases by 106%, which missed. The worst are its only two of transition metals: Ti(NMe2)4 with NH3 is ten million times too slow, for no known reason, and Fe(CO)4 with H2, which changes spin, 20,000 times too fast. Its 20 activation energies are off by 7 kJ/mol (42%), which missed. In that order CCSD(T), which lacks that Ti case, is off by 6%, 16%, elevenfold, eightfold and 21%. Four more cases have no calculated rate. Nearly all the rates are of silanes and germanes, and none is of Mo, W, Ru, Rh or Ir, nor of an exchange between centres, a silylation, an addition to an oxo or a transfer of O.", "In 47 random cases with a rate, most of them small, a separate search from other random starts gave one over ten times higher in 1 (2%), by 300,000 times, and over ten times lower in 2.", "DFT refines only the potential's lowest saddle for a stage, unless that fails. "], "molecules": {"Mo(CH2CHCH2)4": {"spin": "singlet", "reacting_bonds": ["Mo–C 2.29 Å, order 0.52; summed over that group's 3 donor atoms, 1.93"], "charges_e": ["Mo +0.48"], "dipole_D": 0.01, "symmetry_number": 4}, "BH3": {"spin": "singlet", "reacting_bonds": ["B–H 1.20 Å, order 0.98"], "charges_e": ["B +0.18"], "dipole_D": 0.0, "symmetry_number": 6}, "MoH(CH2CHCH2)3": {"spin": "singlet", "reacting_bonds": ["Mo–H 1.68 Å, order 0.90"], "charges_e": ["Mo +0.49"], "dipole_D": 1.17, "symmetry_number": 1}, "BH2CH2CHCH2": {"spin": "singlet", "reacting_bonds": ["B–C 1.57 Å, order 1.07"], "charges_e": ["B +0.10"], "dipole_D": 1.34, "symmetry_number": 1}}, "reaction_enthalpy_at_298_K_kJ_mol": {"ωB97M-V": 21.8, "PW6B95-D3(BJ)": 30.1, "PBE0-D3(BJ)": 11.4, "r²SCAN-D4": 10.2, "range": "19.9 kJ/mol, 108% of their mean size", "signs": "agree"}, "of_which_zero_point_kJ_mol": -5.4, "reaction_entropy_at_298_K_J_mol_K": 82.2, "ωB97M-V_reaction_free_energy_at_1_bar_kJ_mol": {"100 °C": -8.5, "200 °C": -16.1, "300 °C": -23.6, "400 °C": -31.0}, "paths": [{"whole_spin": "singlet", "tries": 248, "path": "The lowest found. A lower one may exist.", "stages": [{"saddle_between": "the reactants' complex and an intermediate with both the old and the new bonds, by descents on the potential, whose saddle is like this one", "imaginary_mode_cm-1": "275i", "enthalpy_over_the_free_reactants_at_298_K_kJ_mol": {"ωB97M-V": 45.1, "PW6B95-D3(BJ)": 42.8, "PBE0-D3(BJ)": 34.2, "r²SCAN-D4": 37.2, "range": "10.9 kJ/mol, 27% of their mean size", "signs": "agree"}, "of_which_zero_point_kJ_mol": 9.4, "entropy_at_298_K_J_mol_K": -141.8, "parting": ["Mo–C 2.39 Å, order 0.56; summed over that group's 3 donor atoms, 1.17", "B–H 1.23 Å, order 0.93"], "forming": ["Mo–H 3.49 Å, order 0.00", "B–C 1.66 Å, order 0.82"], "charge_on_the_first_reactants_atoms_e": 0.53, "structure_Å": "Mo 0.00 0.00 0.00; C -0.85 -0.76 -2.60; H -0.14 0.09 -2.60; H -1.48 -0.49 -3.47; C -1.80 -0.62 -1.45; H -2.30 -1.54 -1.13; C -2.23 0.56 -0.89; H -2.04 1.52 -1.37; H -3.03 0.54 -0.15; C 0.93 0.22 2.03; H 2.02 0.35 2.03; H 0.60 -0.55 2.73; C 0.16 1.37 1.79; H 0.65 2.32 1.56; C -1.22 1.29 1.54; H -1.85 0.58 2.06; H -1.72 2.20 1.19; C 2.08 0.20 -0.89; H 2.98 -0.17 -0.39; H 1.85 -0.30 -1.84; C 1.63 1.50 -0.61; H 2.12 2.03 0.21; C 0.39 1.97 -1.10; H 0.13 1.82 -2.15; H 0.00 2.90 -0.67; C 1.12 -2.03 0.32; H 1.68 -2.42 -0.53; H 1.66 -1.94 1.26; C -0.27 -2.25 0.28; H -0.66 -2.70 -0.64; C -1.13 -1.61 1.20; H -0.86 -1.55 2.26; H -2.20 -1.69 1.03; B -0.17 -2.23 -2.96; H 0.02 -2.28 -4.17; H -0.95 -3.12 -2.61; H 0.91 -2.38 -2.39"}, {"no_barrier": "On the potential the free products can fall together into an intermediate with both the old and the new bonds with no barrier. ωB97X-D3(BJ) single points at 23 places on that approach, from +19 to -114 kJ/mol over those molecules in their lowest spins, show none over 4 kJ/mol, though one between two of them wouldn't show, and that functional and basis tend to bind more than ωB97M-V does."}], "lowest_complexes_found": [{"what": "the products' complex", "enthalpy_over_the_free_reactants_at_298_K_kJ_mol": {"ωB97M-V": -120.8, "PW6B95-D3(BJ)": -117.5, "PBE0-D3(BJ)": -134.9, "r²SCAN-D4": -126.3, "range": "17.4 kJ/mol, 14% of their mean size", "signs": "agree"}, "entropy_at_298_K_J_mol_K": -121.1, "parting": ["Mo–C 3.65 Å, order 0.00", "B–H 1.32 Å, order 0.52"], "forming": ["Mo–H 1.82 Å, order 0.40", "B–C 1.61 Å, order 1.05"], "other_bonds_between_the_two": ["Mo–B 2.39 Å, order 0.46", "Mo–H 1.89 Å, order 0.33"], "charge_on_the_first_reactants_atoms_e": 0.18}, {"what": "an intermediate with both the old and the new bonds", "enthalpy_over_the_free_reactants_at_298_K_kJ_mol": {"ωB97M-V": -76.8, "PW6B95-D3(BJ)": -82.2, "PBE0-D3(BJ)": -91.9, "r²SCAN-D4": -88.6, "range": "15.1 kJ/mol, 18% of their mean size", "signs": "agree"}, "entropy_at_298_K_J_mol_K": -137.5, "parting": ["Mo–C 2.60 Å, order 0.42; summed over that group's 3 donor atoms, 0.73", "B–H 1.30 Å, order 0.50"], "forming": ["Mo–H 1.79 Å, order 0.42", "B–C 1.63 Å, order 0.97"], "charge_on_the_first_reactants_atoms_e": 0.3}]}], "rates": {"°C": [100, 200, 300, 400], "log10_rate_constant_cm3_per_molecule_and_s": {"ωB97M-V": [-20.1, -18.6, -17.6, -16.9], "PW6B95-D3(BJ)": [-19.8, -18.4, -17.4, -16.7], "PBE0-D3(BJ)": [-18.6, -17.4, -16.6, -16.1], "r²SCAN-D4": [-19.0, -17.8, -16.9, -16.3], "range": [1.5, 1.2, 1.0, 0.8]}, "ωB97M-V_log10_chance_per_collision": [-10.9, -9.5, -8.5, -7.8], "ωB97M-V_limited_at_300_°C_by": "a saddle", "ωB97M-V_tunnelling_factor_at_the_highest_saddle": [1.1, 1.0, 1.0, 1.0]}, "doubts": ["Some of these results are doubtful; see the notes after them."], "notes_on_the_results": {"doubts": ["At 100 °C and 1 bar a complex's free energy in ωB97M-V is 66 kJ/mol under both the free reactants' and the products'. So once collisions have cooled it the pair can be held there, and the products may come far more slowly than this rate, which counts only free reactants."]}, "run_times": ["search over shapes, conformers and spins, with the learned potential OrbMol-v2, 2 runs (26 to 33 atoms): 248 to 348 s each on 16 vCPUs (AMD EPYC).", "ωB97X-D3(BJ) relaxations and vibrations, and single points in four functionals, in PySCF, 2 runs (26 to 33 atoms): 3,272 to 3,839 s each on 16 vCPUs (AMD EPYC).", "search over shapes, conformers and spins, with the learned potential OrbMol-v2, 2 runs (4 to 11 atoms): 12 to 22 s each on 4 vCPUs (AMD EPYC, Intel Xeon).", "ωB97X-D3(BJ) relaxations and vibrations, and single points in four functionals, in PySCF, 2 runs (4 to 11 atoms): 14 to 222 s each on 4 vCPUs (AMD EPYC, Intel Xeon).", "search for a reaction's path, with the learned potential OrbMol-v2, 2 runs (37 atoms): 3,809 to 3,956 s each on 16 vCPUs (AMD EPYC).", "ωB97X-D3(BJ) saddle search and vibrations, and single points in four functionals, in PySCF (37 atoms): 3,318 s on 16 vCPUs (AMD EPYC).", "ωB97X-D3(BJ) single points along a path, in PySCF (37 atoms): 1,781 s on 16 vCPUs (Intel Xeon).", "ωB97X-D3(BJ) relaxation of a complex, its vibrations, and single points in four functionals, in PySCF, 2 runs (37 atoms): 5,791 to 6,882 s each on 16 vCPUs (AMD EPYC)."]}